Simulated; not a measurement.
{"material": "Fm-3m CaSe(100) on P-3m1 Ba₅Ta₄O₁₅(0001)", "family": "junctions of semiconductors and insulators", "design": {"substrate": "Ba5Ta4O15", "film": "CaSe", "fit": 1}, "method": "One abrupt interface between two stoichiometric slabs in vacuum, at 0 K, with the film strained to the substrate. Indices are on the axes of each space group's standard setting. Each crystal was relaxed beforehand in r²SCAN+rVV10 in VASP. The learned potential PET-MAD ranked its faces and endings, and with D3 chose the arrangement, and but for magnetic metals and some other magnets set the film's thinning and inner displacements and each slab's far face, which DFT holds as they are. r²SCAN+rVV10 in our DFT code (PAW, 480 eV, dipole correction) relaxed up to 6 Å on each side of the interface, and the same atoms of each slab alone, for up to three pairs of endings. The values are those of the pair with the highest work of separation less the cost of its two cuts, which is the potential's less what the bare slabs gain in DFT. Band edges are those of the unstrained bulk crystals in HSE06, plus any spin–orbit shift from r²SCAN in VASP, lined up by the atoms' potentials in each slab's middle, and followed to the interface along any field there.", "check_against_measurements": {"summary": "The valence offsets were compared with published measurements on 103 pairs, whatever face was measured, and the conduction offsets on 40, many of them derived from measured gaps. They were 0.91 and 0.93 eV off (root mean square). Half of the valence offsets were within 0.38 eV, but 19 missed by over 1 eV, and the worst by 3.9 eV. Sorted afterwards, those with a face that is said to be made neutral by a partly filled plane, or with a warning of a field, did no better than predicting no change, and those with a gap of over 6 eV were about 1.2 eV off. The work and the dipole are unchecked. About a fifth of the library was added after this comparison: most of its magnets, ordered alloys and semimetals, every crystal of over 24 atoms, and those with Pr, Nd or a noble gas.", "properties": {"valence offset": {"bar": "missed, with a mean error in a change of 0.92 eV, against a bar of 0.35 and 1.76 for predicting no change", "least_change_taken_as_resolved": "0.95 eV"}, "conduction offset": {"bar": "missed, with a mean error in a change of 0.70 eV, against a bar of 0.35 and 1.42 for predicting no change", "least_change_taken_as_resolved": "0.95 eV"}}}, "known_limit": "Our DFT code often warns that a k-mesh, which is shifted off Γ, lacks the crystal's symmetry. For 107 bulk crystals with that warning, the HSE06 gaps were within 0.1 eV of VASP's. Its effect on the slabs is untested.", "warnings": ["Nothing tests how far the two crystals would react in time, or whether this interface could be grown. Other faces, endings or oxygen contents can give very different values."], "caution": "Some of these results are doubtful; see the notes after them.", "substrate": {"formula": "Ba5Ta4O15", "space_group": "P-3m1", "lattice_lengths_A": [5.779, 5.779, 11.782], "face": "(0001)", "cells_in_the_ending": 1, "outer_planes_before_relaxing": "Ba, O₃ at 0.5 Å, Ta at 1.4 Å, BaO₃ at 2.8 Å", "on_the_relaxed_bare_face": "each element's outermost atom lies at a depth of 0.0 Å for Ba, 0.3 Å for O and 1.2 Å for Ta", "hse06_gap_eV": 4.35, "r2scan_rvv10_gap_without_spin_orbit_coupling_eV": 3.53, "spin_orbit_coupling_included": true, "bare_ionisation_energy_eV": 5.79, "bare_electron_affinity_eV": 1.44}, "film": {"formula": "CaSe", "space_group": "Fm-3m", "lattice_lengths_A": [5.92, 5.92, 5.92], "face": "(100)", "cells_in_the_ending": 1, "outer_planes_before_relaxing": "CaSe, CaSe at 3.0 Å", "on_the_relaxed_bare_face": "each element's outermost atom lies at a depth of 0.0 Å for Se and 0.1 Å for Ca", "note": "The lattice lengths are the unstrained crystal's, and the bare levels the strained film's.", "hse06_gap_eV": 2.85, "r2scan_rvv10_gap_without_spin_orbit_coupling_eV": 2.46, "spin_orbit_coupling_included": true, "bare_ionisation_energy_eV": 5.0, "bare_electron_affinity_eV": 2.16}, "fit": "5 cells of CaSe(100) on 3 of Ba₅Ta₄O₁₅(0001), with [001] along [11-20], in 86.8 Å² and 214 atoms; the film is strained by +1.4% and −2.4% in the plane and +0.4% along its normal", "values": {"valence_offset_eV": 2.5, "conduction_offset_eV": 1.0, "work_of_separation_J_per_m2": 0.47, "shortest_distance_across_A": 2.27, "interface_dipole_eV": 1.71, "alignment": "staggered (type II), with the lower conduction edge in Ba₅Ta₄O₁₅ and the higher valence edge in CaSe"}, "standard_errors": {}, "definitions": {"valence_offset_eV": "The film's valence edge less the substrate's.", "conduction_offset_eV": "The film's conduction edge less the substrate's.", "work_of_separation_J_per_m2": "The energy to part the interface into two relaxed slabs, with the film still strained.", "shortest_distance_across_A": "The shortest distance between an atom of the substrate and one of the film.", "interface_dipole_eV": "How far joining raises the film's levels against the substrate's, from where a common vacuum level puts them."}, "search": ["the learned potential PET-MAD, with D3's dispersion, relaxed 32 placings, and has a work of separation of 0.52 J/m² for this one", "Ba₅Ta₄O₁₅ ends, before relaxing and in one cell of its face, in Ba, O₃ at 0.5 Å, Ta at 1.4 Å, BaO₃ at 2.8 Å", "CaSe ends, before relaxing and in one cell of its face, in CaSe, CaSe at 3.0 Å"], "other_endings": [], "bonding": "shortest distance across 2.27 Å (Ca–O, the film's atom first); contacts within 1.17 times their covalent radii and 0.7 Å of both atoms' shortest: Ca–O 3.5 per nm² at 2.27–2.40 Å, Se–Ba 5.8 per nm² at 3.20–3.76 Å, Ca–Ba 3.5 per nm² at 3.61–3.82 Å", "structure": {"cell_A": [[5.779, 0.0, 0.0], [-2.889, 15.014, 0.0], [0.0, 0.0, 56.0]], "symbols": "Ba O O O Ta Ba O O O Ta Ba O O O Ta O O O Ba Ta O O O Ba Ba O O O Ta Ba O O O Ta Ba O O O Ta O O O Ba Ta O O O Ba Ba O O O Ta Ba O O O Ta Ba O O O Ta O O O Ba Ta O O O Ba Ba O O O Ta Ba O O O Ta Ba O O O Ta O O O Ba Ta O O O Ba Ba O O O Ta Ba O O O Ta Ba O O O Ta O O O Ba Ta O O O Ba Ba O O O Ta Ba O O O Ta Ba O O O Ta O O O Ba Ta O O O Ba Ca Se Ca Se Ca Se Ca Se Ca Se Ca Se Ca Se Ca Se Ca Se Ca Se Ca Se Ca Se Ca Se Ca Se Ca Se Ca Se Ca Se Ca Se Ca Se Ca Se Ca Se Ca Se Ca Se Ca Se Ca Se Ca Se Ca Se Ca Se Ca Se Ca Se Ca Se Ca Se Ca Se Ca Se Ca Se", "substrate_atoms": 144, "positions_from_the_learned_potential_A": [[0.0, 3.34, 6.82], [2.89, 3.37, 7.14], [1.41, 0.82, 7.13], [4.36, 0.81, 7.13], [5.78, 0.0, 7.98], [2.89, 1.67, 9.15], [-0.0, 1.7, 9.45], [1.42, 4.15, 9.45], [4.37, 4.15, 9.45], [-0.0, 3.34, 10.49], [0.0, 0.0, 11.72], [4.33, 2.5, 11.72], [1.44, 2.5, 11.72], [-0.0, 5.0, 11.72], [2.89, 1.67, 12.94], [2.89, 3.32, 13.97], [1.46, 0.84, 13.97], [4.32, 0.84, 13.97], [-0.0, 3.34, 14.21], [0.0, 0.0, 15.42], [-0.0, 1.64, 16.27], [1.47, 4.18, 16.27], [4.31, 4.18, 16.27], [2.89, 1.67, 16.8], [-0.0, 3.34, 18.41], [2.89, 3.36, 18.94], [1.42, 0.82, 18.94], [4.36, 0.82, 18.94], [0.0, 0.0, 19.8], [2.89, 1.67, 21.0], [-0.0, 1.68, 21.25], [1.43, 4.16, 21.25], [4.35, 4.16, 21.25], [-0.0, 3.34, 22.28], [0.0, 0.0, 23.5], [4.33, 2.5, 23.5], [1.44, 2.5, 23.5], [-0.0, 5.0, 23.5], [2.89, 1.66, 24.7], [2.93, 3.32, 25.75], [1.44, 0.88, 25.7], [4.28, 0.84, 25.8], [0.01, 3.32, 25.99], [0.04, 0.06, 27.22], [0.07, 1.68, 28.06], [1.46, 4.19, 27.91], [4.26, 4.2, 28.16], [2.97, 1.7, 28.46], [2.89, 8.35, 6.82], [0.0, 8.38, 7.14], [4.3, 5.83, 7.13], [1.47, 5.81, 7.13], [2.89, 5.01, 7.98], [-0.0, 6.67, 9.15], [2.89, 6.71, 9.45], [-1.47, 9.16, 9.45], [1.48, 9.16, 9.45], [2.89, 8.34, 10.49], [2.89, 5.0, 11.72], [1.44, 7.51, 11.72], [-1.44, 7.51, 11.72], [2.89, 10.01, 11.72], [-0.0, 6.67, 12.94], [-0.0, 8.32, 13.97], [4.35, 5.85, 13.97], [1.43, 5.85, 13.97], [2.89, 8.34, 14.21], [2.89, 5.0, 15.42], [2.89, 6.65, 16.27], [-1.42, 9.19, 16.27], [1.42, 9.19, 16.27], [-0.0, 6.67, 16.8], [2.89, 8.34, 18.41], [-0.0, 8.37, 18.94], [4.31, 5.83, 18.94], [1.47, 5.83, 18.94], [2.89, 5.0, 19.8], [-0.0, 6.67, 21.0], [2.89, 6.69, 21.25], [-1.46, 9.17, 21.25], [1.46, 9.17, 21.25], [2.89, 8.34, 22.28], [2.89, 5.0, 23.5], [1.44, 7.51, 23.5], [-1.44, 7.51, 23.5], [2.89, 10.01, 23.5], [-0.0, 6.68, 24.7], [-0.06, 8.32, 25.77], [4.37, 5.85, 25.78], [1.44, 5.9, 25.74], [2.86, 8.35, 25.99], [2.92, 4.99, 27.18], [2.87, 6.63, 28.12], [-1.56, 9.3, 28.16], [1.28, 9.0, 28.11], [0.04, 6.41, 28.42], [0.0, 13.35, 6.82], [2.89, 13.38, 7.14], [1.41, 10.83, 7.13], [-1.42, 10.82, 7.13], [-0.0, 10.01, 7.98], [2.89, 11.68, 9.15], [-0.0, 11.71, 9.45], [1.42, 14.16, 9.45], [-1.41, 14.16, 9.45], [-0.0, 13.35, 10.49], [-0.0, 10.01, 11.72], [-1.44, 12.51, 11.72], [1.44, 12.51, 11.72], [2.89, -0.0, 11.72], [2.89, 11.68, 12.94], [2.89, 13.33, 13.97], [1.46, 10.85, 13.97], [-1.46, 10.85, 13.97], [-0.0, 13.35, 14.21], [-0.0, 10.01, 15.42], [-0.0, 11.65, 16.27], [1.47, 14.19, 16.27], [-1.47, 14.19, 16.27], [2.89, 11.68, 16.8], [-0.0, 13.35, 18.41], [2.89, 13.37, 18.94], [1.42, 10.83, 18.94], [-1.42, 10.83, 18.94], [-0.0, 10.01, 19.8], [2.89, 11.68, 21.0], [-0.0, 11.69, 21.25], [1.43, 14.17, 21.25], [-1.43, 14.17, 21.25], [-0.0, 13.35, 22.28], [-0.0, 10.01, 23.5], [-1.44, 12.51, 23.5], [1.44, 12.51, 23.5], [2.89, -0.0, 23.5], [2.89, 11.68, 24.72], [2.88, 13.3, 25.77], [1.49, 10.82, 25.79], [-1.46, 10.85, 25.78], [0.04, 13.34, 26.06], [-0.07, 9.96, 27.26], [0.03, 11.58, 28.1], [1.61, 14.21, 28.22], [-1.37, 14.28, 27.95], [2.99, 11.89, 28.37], [1.76, 1.61, 49.07], [4.65, 1.61, 49.18], [4.65, 1.61, 46.2], [1.76, 1.61, 46.17], [1.76, 1.6, 43.22], [4.65, 1.6, 43.22], [4.65, 1.6, 40.25], [1.76, 1.6, 40.25], [1.76, 1.6, 37.28], [4.65, 1.6, 37.28], [4.55, 1.61, 34.36], [1.67, 1.61, 34.43], [1.5, 1.6, 31.67], [4.42, 1.61, 31.42], [1.76, 7.61, 49.07], [-1.13, 7.61, 49.18], [-1.13, 7.62, 46.2], [1.76, 7.61, 46.17], [1.76, 7.61, 43.22], [-1.13, 7.61, 43.22], [-1.13, 7.61, 40.25], [1.76, 7.61, 40.25], [1.76, 7.61, 37.28], [-1.13, 7.61, 37.28], [-1.08, 7.6, 34.22], [1.81, 7.63, 34.38], [2.66, 8.27, 29.75], [-0.77, 7.62, 31.26], [4.65, 4.61, 49.07], [1.76, 4.61, 49.18], [1.76, 4.61, 46.2], [4.65, 4.61, 46.17], [4.65, 4.61, 43.22], [1.76, 4.61, 43.22], [1.76, 4.61, 40.25], [4.65, 4.61, 40.25], [4.65, 4.61, 37.28], [1.76, 4.61, 37.28], [1.72, 4.73, 34.21], [4.6, 4.59, 34.31], [4.53, 4.56, 31.42], [1.66, 4.43, 31.21], [1.76, 13.62, 49.07], [-1.13, 13.62, 49.18], [-1.13, 13.62, 46.2], [1.76, 13.62, 46.17], [1.76, 13.62, 43.22], [-1.13, 13.62, 43.22], [-1.13, 13.62, 40.25], [1.76, 13.62, 40.25], [1.76, 13.62, 37.28], [-1.13, 13.62, 37.28], [-1.16, 13.6, 34.28], [1.73, 13.61, 34.29], [1.66, 13.75, 31.34], [-1.2, 13.64, 31.29], [-1.13, 10.62, 49.07], [1.76, 10.62, 49.18], [1.76, 10.62, 46.2], [-1.13, 10.61, 46.17], [-1.13, 10.61, 43.22], [1.76, 10.61, 43.22], [1.76, 10.61, 40.25], [-1.13, 10.61, 40.25], [-1.13, 10.61, 37.28], [1.76, 10.61, 37.28], [1.86, 10.54, 34.28], [-1.04, 10.62, 34.31], [-0.81, 10.6, 31.46], [2.05, 10.77, 31.26]], "relaxed_positions_A": [[0.0, 3.34, 6.82], [2.89, 3.37, 7.14], [1.41, 0.82, 7.13], [4.36, 0.81, 7.13], [5.78, 0.0, 7.98], [2.89, 1.67, 9.15], [-0.0, 1.7, 9.45], [1.42, 4.15, 9.45], [4.37, 4.15, 9.45], [-0.0, 3.34, 10.49], [0.0, 0.0, 11.72], [4.33, 2.5, 11.72], [1.44, 2.5, 11.72], [0.0, 5.0, 11.72], [2.89, 1.67, 12.94], [2.89, 3.32, 13.97], [1.46, 0.84, 13.97], [4.32, 0.84, 13.97], [0.0, 3.34, 14.21], [0.0, 0.0, 15.42], [0.0, 1.64, 16.27], [1.47, 4.18, 16.27], [4.31, 4.18, 16.27], [2.89, 1.67, 16.8], [0.0, 3.34, 18.41], [2.89, 3.36, 18.94], [1.42, 0.82, 18.94], [4.36, 0.82, 18.94], [0.0, 0.0, 19.8], [2.89, 1.67, 21.0], [0.0, 1.68, 21.25], [1.43, 4.16, 21.25], [4.35, 4.16, 21.25], [0.0, 3.34, 22.28], [0.0, 0.0, 23.5], [4.33, 2.5, 23.5], [1.44, 2.5, 23.5], [0.0, 5.0, 23.5], [2.89, 1.67, 24.71], [2.92, 3.33, 25.74], [1.45, 0.87, 25.71], [4.3, 0.85, 25.78], [0.01, 3.33, 26.0], [0.04, 0.07, 27.21], [0.06, 1.68, 28.05], [1.47, 4.19, 27.93], [4.28, 4.18, 28.12], [3.0, 1.7, 28.51], [2.89, 8.35, 6.82], [0.0, 8.38, 7.14], [4.3, 5.83, 7.13], [1.47, 5.81, 7.13], [2.89, 5.01, 7.98], [-0.0, 6.67, 9.15], [2.89, 6.71, 9.45], [-1.47, 9.16, 9.45], [1.48, 9.16, 9.45], [2.89, 8.34, 10.49], [2.89, 5.0, 11.72], [1.44, 7.51, 11.72], [-1.44, 7.51, 11.72], [2.89, 10.01, 11.72], [0.0, 6.67, 12.94], [0.0, 8.32, 13.97], [4.35, 5.85, 13.97], [1.43, 5.85, 13.97], [2.89, 8.34, 14.21], [2.89, 5.0, 15.42], [2.89, 6.65, 16.27], [-1.42, 9.19, 16.27], [1.42, 9.19, 16.27], [0.0, 6.67, 16.8], [2.89, 8.34, 18.41], [0.0, 8.37, 18.94], [4.31, 5.83, 18.94], [1.47, 5.83, 18.94], [2.89, 5.0, 19.8], [0.0, 6.67, 21.0], [2.89, 6.69, 21.25], [-1.46, 9.17, 21.25], [1.46, 9.17, 21.25], [2.89, 8.34, 22.28], [2.89, 5.0, 23.5], [1.44, 7.51, 23.5], [-1.44, 7.51, 23.5], [2.89, 10.01, 23.5], [-0.0, 6.68, 24.72], [-0.07, 8.32, 25.76], [4.36, 5.85, 25.77], [1.44, 5.9, 25.74], [2.85, 8.35, 26.0], [2.92, 5.0, 27.19], [2.89, 6.63, 28.12], [-1.6, 9.33, 28.16], [1.25, 8.98, 28.11], [0.04, 6.37, 28.51], [0.0, 13.35, 6.82], [2.89, 13.38, 7.14], [1.41, 10.83, 7.13], [-1.42, 10.82, 7.13], [-0.0, 10.01, 7.98], [2.89, 11.68, 9.15], [-0.0, 11.71, 9.45], [1.42, 14.16, 9.45], [-1.41, 14.16, 9.45], [-0.0, 13.35, 10.49], [0.0, 10.01, 11.72], [-1.44, 12.51, 11.72], [1.44, 12.51, 11.72], [2.89, 0.0, 11.72], [2.89, 11.68, 12.94], [2.89, 13.33, 13.97], [1.46, 10.85, 13.97], [-1.46, 10.85, 13.97], [0.0, 13.35, 14.21], [0.0, 10.01, 15.42], [0.0, 11.65, 16.27], [1.47, 14.19, 16.27], [-1.47, 14.19, 16.27], [2.89, 11.68, 16.8], [0.0, 13.35, 18.41], [2.89, 13.37, 18.94], [1.42, 10.83, 18.94], [-1.42, 10.83, 18.94], [0.0, 10.01, 19.8], [2.89, 11.68, 21.0], [0.0, 11.69, 21.25], [1.43, 14.17, 21.25], [-1.43, 14.17, 21.25], [0.0, 13.35, 22.28], [0.0, 10.01, 23.5], [-1.44, 12.51, 23.5], [1.44, 12.51, 23.5], [2.89, 0.0, 23.5], [2.89, 11.68, 24.74], [2.89, 13.31, 25.76], [1.49, 10.82, 25.79], [-1.45, 10.85, 25.77], [0.04, 13.34, 26.07], [-0.08, 9.97, 27.26], [0.06, 11.59, 28.08], [1.58, 14.22, 28.14], [-1.39, 14.27, 27.97], [2.97, 11.94, 28.45], [1.73, 1.58, 49.19], [4.62, 1.58, 49.31], [4.62, 1.58, 46.33], [1.73, 1.58, 46.29], [1.73, 1.58, 43.35], [4.62, 1.58, 43.35], [4.62, 1.58, 40.37], [1.73, 1.58, 40.37], [1.73, 1.58, 37.4], [4.62, 1.58, 37.4], [4.53, 1.59, 34.5], [1.65, 1.58, 34.53], [1.49, 1.56, 31.78], [4.4, 1.57, 31.51], [1.73, 7.59, 49.19], [-1.16, 7.59, 49.31], [-1.16, 7.59, 46.33], [1.73, 7.59, 46.29], [1.73, 7.58, 43.35], [-1.16, 7.58, 43.35], [-1.16, 7.58, 40.37], [1.73, 7.58, 40.37], [1.73, 7.58, 37.4], [-1.16, 7.58, 37.4], [-1.12, 7.57, 34.36], [1.78, 7.6, 34.47], [2.69, 8.3, 29.74], [-0.83, 7.59, 31.33], [4.62, 4.59, 49.19], [1.73, 4.59, 49.31], [1.73, 4.59, 46.33], [4.62, 4.58, 46.29], [4.62, 4.58, 43.35], [1.73, 4.58, 43.35], [1.73, 4.58, 40.37], [4.62, 4.58, 40.37], [4.62, 4.58, 37.4], [1.73, 4.58, 37.4], [1.69, 4.69, 34.36], [4.58, 4.57, 34.43], [4.48, 4.56, 31.57], [1.61, 4.39, 31.3], [1.73, 13.59, 49.19], [-1.16, 13.59, 49.31], [-1.16, 13.6, 46.33], [1.73, 13.59, 46.29], [1.73, 13.59, 43.35], [-1.16, 13.59, 43.35], [-1.16, 13.59, 40.37], [1.73, 13.59, 40.37], [1.73, 13.59, 37.4], [-1.16, 13.59, 37.4], [-1.19, 13.57, 34.44], [1.71, 13.58, 34.44], [1.64, 13.7, 31.57], [-1.22, 13.6, 31.39], [-1.16, 10.59, 49.19], [1.73, 10.59, 49.31], [1.73, 10.59, 46.33], [-1.16, 10.59, 46.29], [-1.16, 10.59, 43.35], [1.73, 10.59, 43.35], [1.73, 10.59, 40.37], [-1.16, 10.59, 40.37], [-1.16, 10.59, 37.4], [1.73, 10.59, 37.4], [1.83, 10.5, 34.43], [-1.07, 10.59, 34.43], [-0.84, 10.56, 31.61], [2.01, 10.74, 31.33]], "largest_force_eV_per_A": 0.059}, "notes_on_the_results": {"warnings": ["The joined cell has rearranged, moving an atom of Ca in CaSe by 2.1 Å, and another search could end elsewhere.", "The crystals have begun to react or mix, and the values include that. These atoms have lost at least half of their shortest bonds to their own crystal, and are bonded to the other: 1 Ca of CaSe (from Se to O)."]}, "run_times": ["structure search with the learned potential PET-MAD and D3 (214 atoms): 435 s on 16 vCPUs (Intel Xeon).", "r²SCAN+rVV10 potentials and edges of a bulk crystal in our DFT code, 2 runs (2 to 24 atoms): 6 to 9 s each on 16 vCPUs (AMD EPYC).", "HSE06 band edges of a bulk crystal in our DFT code (24 atoms): 8 s on 60 vCPUs (AMD EPYC).", "HSE06 band edges of a bulk crystal in our DFT code (2 atoms): 5 s on 16 vCPUs (AMD EPYC).", "r²SCAN+rVV10 relaxation of a slab in our DFT code, 3 runs (70 to 214 atoms): 71 to 2,611 s each on 16 vCPUs (AMD EPYC, Intel Xeon).", "r²SCAN+rVV10 single point of a slab in our DFT code, 3 runs (70 to 214 atoms): 105 to 446 s each on 16 vCPUs (AMD EPYC, Intel Xeon)."]}